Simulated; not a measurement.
{"title": "Ordered monolayers of R–SO₃H (R = phenyl) on bare monoclinic ZrO₂(-111)", "method": "Plane-wave PAW DFT in VASP 6.6.1, at 0 K with no vibrations. rev-vdW-DF2 relaxed the structures, and r²SCAN+rVV10, optB88-vdW and BEEF-vdW are single points on those. The three vdW-DFs use VASP's recommended PAW datasets at 500 eV, and r²SCAN+rVV10 harder ones at 600 eV. The single points have real-space projectors, a dipole correction and on a metal a finer mesh of k-points than the relaxations. Smearing is Gaussian, of 0.15 eV on a metal and otherwise 0.03, and energies are extrapolated to none. At each density, rigid molecules with extended chains were packed from random starts, the learned potential PET-MAD-S with D3 relaxed and varied the best of those, and DFT relaxed the lowest few. The free molecule is the lowest of up to four conformers, with its chain extended. A second search on the potential began from the lowest arrangements of the heads and their protons that it had found with ethyl tails.", "known_errors": "This kind of calculation missed our marks against measured monolayers, each of which was compared at its measured density, or else at the one with the lowest energy per molecule. For 33 layers the change of work function was off by 0.5 to 0.6 eV (69 to 87%, by the functional), mostly too negative, which is about as poor as guessing one value. Only 8 of those were measured from a clean face, and there rev-vdW-DF2 was off by 0.4 eV (56%). The tilts of 22 were off by 23° (109%), mostly too large. The thicknesses of 13 were off by 18%, and the densities of 18 by 19%, both mostly too small. The energies are unchecked. A second, harder search of 55 random layers found a packing over 0.1 eV lower for 3 of them, by up to 0.3 eV (16%). It moved their changes of work function, which depend strongly on the packing, by about 0.14 eV (12%) on average, and by up to 1.6 eV. Finer k-points moved 16 layers' energies by at most 0.02 eV (0.3% on average). The layer is a perfect crystal with at most three molecules in its cell, on a flat face. So small a cell can space the heads unevenly, which overstates a layer's crowding. A real layer has disordered chains, domains and pinholes, and may rebuild the face, as thiolates do on Cu, Ag and Au by binding adatoms. The search started from the stated form of the head, with acidic protons free to move, so another form may be lower. No barrier to forming the layer, or to its falling apart, was calculated. The energies leave out the entropy that a gas loses on binding, and any solvent, so they don't by themselves say which density forms. ", "face": {"name": "bare monoclinic ZrO₂(-111)", "made": "The slab was cut from the bulk crystal, with 3 trilayers, of which the lowest is held. Its back is bare and relaxed. It keeps the lattice constants of r²SCAN+rVV10, and was relaxed again in each layer's own cell."}, "molecule": {"formula": "C₆H₆O₃S", "smiles": "OS(=O)(=O)c1ccccc1", "R": "phenyl"}, "equation": "R–SO₃H → RSO₃* + H*", "notation": "* marks what is on the face, and a negative energy is downhill from the clean face and the gas. The H* is on one of the face's anions. A tilt is from the face's normal, and the thickness runs from the clean face's highest atom to each molecule's highest, both other than H, and is averaged over the cell's molecules. The change of work function is that of the vacuum level over the face, against that under the slab. It leaves out band bending.", "layers": [{"molecules_per_nm²": 4.51, "area_per_molecule_Å²": 22.2, "molecules_in_the_cell": 2, "k_points": "3×3", "energy_of_the_equation_per_molecule_eV": {"rev-vdW-DF2": -2.46, "r²SCAN+rVV10": -2.77, "optB88-vdW": -2.75, "BEEF-vdW": -1.88}, "energy_per_area_in_rev-vdW-DF2_eV_per_nm²": -11.1, "change_of_work_function_eV": {"rev-vdW-DF2": -1.38, "r²SCAN+rVV10": -1.32, "optB88-vdW": -1.38, "BEEF-vdW": -1.25}, "tilt_of_each_tail_degrees": [34, 9], "thickness_Å": 6.1, "each_molecule's_bonds_to_the_face_Å": ["O–Zr 2.21", "O–Zr 2.21, O–Zr 2.27"], "packings_relaxed_with_the_potential": 460, "DFT's_other_packings_above_it_eV_per_molecule": [0.23, 0.23]}, {"molecules_per_nm²": 2.25, "area_per_molecule_Å²": 44.3, "molecules_in_the_cell": 1, "k_points": "3×3", "energy_of_the_equation_per_molecule_eV": {"rev-vdW-DF2": -3.3, "r²SCAN+rVV10": -3.66, "optB88-vdW": -3.59, "BEEF-vdW": -2.75}, "energy_per_area_in_rev-vdW-DF2_eV_per_nm²": -7.4, "change_of_work_function_eV": {"rev-vdW-DF2": -0.14, "r²SCAN+rVV10": -0.09, "optB88-vdW": -0.13, "BEEF-vdW": -0.06}, "tilt_of_each_tail_degrees": [67], "thickness_Å": 3.4, "each_molecule's_bonds_to_the_face_Å": ["O–Zr 2.22, O–Zr 2.29"], "packings_relaxed_with_the_potential": 224, "DFT's_other_packings_above_it_eV_per_molecule": [0.1, 0.16]}], "between_the_densities": {"molecules_per_nm²_with_the_lowest_energy_per_molecule": {"rev-vdW-DF2": 2.25, "r²SCAN+rVV10": 2.25, "optB88-vdW": 2.25, "BEEF-vdW": 2.25}, "one_density_is_within_0.05_eV_of_the_lowest_in_every_method": true, "energy_of_each_added_molecule_eV": {"from 2.25 to 4.51 per nm²": {"rev-vdW-DF2": -1.6, "r²SCAN+rVV10": -1.9, "optB88-vdW": -1.9, "BEEF-vdW": -1.0}}, "note": "An added molecule's energy is a small difference between two layers, which magnifies their errors several times."}, "structure_of_one_layer": {"molecules_per_nm²": 4.51, "cell_Å": [[6.32, 3.705, 0.0], [-5.65, 3.705, 0.0], [0.0, 0.0, 36.0]], "atoms_Å": ["O -3.97 3.23 1.00 held", "O 5.03 4.15 1.45 held", "O -1.21 4.24 1.54 held", "Zr -2.44 2.35 1.90 held", "O 2.58 4.36 1.93 held", "Zr 3.83 2.60 2.15 held", "Zr 0.66 3.83 2.43 held", "O 1.80 2.03 2.14 held", "Zr 0.59 0.35 2.43 held", "O 0.23 5.85 2.95 held", "O -0.56 2.26 3.15 held", "O -3.38 3.10 3.50 held", "O 3.75 2.93 4.14", "O 1.04 3.89 4.53", "O 0.26 0.32 4.75", "Zr -0.11 5.78 5.07", "O -1.39 4.17 5.30", "Zr -0.27 2.30 5.34", "Zr -3.36 3.55 5.51", "O -2.23 1.72 5.53", "Zr 2.82 3.86 5.77", "O 1.81 1.86 6.14", "O 1.65 5.68 6.30", "O 4.57 3.01 6.63", "O -0.31 2.63 7.41", "O -3.04 3.50 7.74", "O 2.51 3.80 7.90", "Zr 1.45 1.72 8.26", "O 0.22 0.12 8.57", "Zr 1.97 5.71 8.52", "Zr 4.51 3.24 8.69", "O 0.00 5.15 8.51", "Zr -1.25 3.65 9.00", "O -2.31 1.61 9.48", "O -2.40 5.44 9.26", "O 0.53 2.76 9.82", "O 0.19 2.93 12.59", "S -1.24 3.04 12.34", "O -1.55 3.93 11.17", "O -1.94 1.77 12.14", "C -1.96 3.80 13.77", "C -2.89 4.83 13.66", "C -3.52 5.29 14.82", "C -3.20 4.75 16.06", "C -2.24 3.73 16.16", "C -1.62 3.25 15.01", "H -3.15 5.24 12.69", "H -4.27 6.08 14.73", "H -3.70 5.11 16.97", "H -1.98 3.31 17.14", "H -0.89 2.44 15.07", "O -6.84 3.06 10.87", "S -5.46 2.96 11.41", "O -4.71 1.86 10.69", "O -4.70 4.19 11.37", "C -5.60 2.47 13.11", "C -4.66 1.60 13.66", "C -4.67 1.40 15.04", "C -5.61 2.05 15.84", "C -6.56 2.90 15.27", "C -6.56 3.12 13.89", "H -3.93 1.11 13.02", "H -3.93 0.73 15.49", "H -5.60 1.89 16.93", "H -7.30 3.39 15.90", "H -7.28 3.79 13.43", "H -2.27 1.56 10.49", "H 0.71 2.64 10.78"]}, "run_times": ["rev-vdW-DF2 relaxation of a molecule in VASP, with the learned potential PET-MAD-S choosing the steps (16 atoms): 421 s on 32 vCPUs (Intel Xeon).", "single points of a molecule in VASP, in rev-vdW-DF2, optB88-vdW, BEEF-vdW (16 atoms): 269 s on 32 vCPUs (AMD EPYC).", "single points of a molecule in VASP, in r²SCAN+rVV10 (16 atoms): 225 s on 32 vCPUs (AMD EPYC).", "search over packings with the learned potential PET-MAD-S and D3, 6 runs (60 to 68 atoms): 274 to 953 s each on 32 vCPUs (AMD EPYC, Intel Xeon).", "rev-vdW-DF2 relaxation in VASP, with the learned potential PET-MAD-S choosing the steps, 6 runs (52 to 68 atoms): 283 to 1,175 s each on 32 vCPUs (AMD EPYC, Intel Xeon).", "rev-vdW-DF2 relaxation in VASP, with the learned potential PET-MAD-S choosing the steps, 3 runs (36 atoms): 635 to 1,267 s each on 16 vCPUs (AMD EPYC, Intel Xeon).", "single points in VASP, in rev-vdW-DF2, optB88-vdW, BEEF-vdW, 2 runs (52 to 68 atoms): 407 to 499 s each on 32 vCPUs (AMD EPYC).", "single points in VASP, in r²SCAN+rVV10, 3 runs (36 to 68 atoms): 521 to 1,059 s each on 32 vCPUs (AMD EPYC).", "single points in VASP, in rev-vdW-DF2, with spin, 2 runs (52 to 68 atoms): 355 to 533 s each on 32 vCPUs (AMD EPYC).", "single points in VASP, in rev-vdW-DF2, optB88-vdW, BEEF-vdW (36 atoms): 695 s on 16 vCPUs (Intel Xeon).", "search over packings with the learned potential PET-MAD-S and D3, 6 runs (48 to 52 atoms): 220 to 468 s each on 16 vCPUs (AMD EPYC, Intel Xeon)."]}